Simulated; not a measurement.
{"formula": "Tl2VTe3O12", "space_group": "R-3m", "property": "orbital make-up of the electronic states", "method": {"name": "r²SCAN, with Löwdin's projections of the states", "program": "our DFT code", "known_error": "In our tests on 61 crystals, our DFT code and VASP agreed within 0.05 eV on a centre and 1 point on a share nine times in ten, but another choice of orbitals often changes a share by 10 to 60% of itself, and typically moves a centre by 0.1 eV, or by 0.3 for an early metal's d and 0.7 for a metal's p."}, "notes": ["Our DFT code projects the states on free atoms' orbitals, made orthogonal by Löwdin's method, and our own script averages over energy, so counts and shares are approximate.", "A shell's centre is the mean energy of the middle 80% of its filled states, over all its element's atoms, and its marks are the means around their 10% and 90% points. Its count includes its share of the bonds, so a formally empty shell has one too.", "What a shell has below the lowest energy that is counted, as in the 2s bands of N, O and F, is left out, so its count can be short.", "Energies are from the valence-band top, and states are counted down to −12 eV, or −17 for Tl 6s and Te 5s. A shell may have gaps between its marks, so its centre is a mean and needn't be a level. Weight in a distant band can pull a mark far out, and the centre too.", "The shares of the highest filled and the lowest empty state are means over any states that are degenerate with them. Those within 0.3 eV can differ, since a flatter band nearby can outweigh that state.", "The rest of the states lies in shells that aren't named, such as most elements' outer s, or in no orbital, as between the atoms. Most metals' empty p shells aren't projected on, so their neighbours' counts and shares take in part of that weight.", "These states are calculated without spin–orbit coupling, which would split Te 5p and Tl 6p.", "The remaining notes are on the crystal's structure and ground state.", "r²SCAN can choose the wrong magnetic order, or give one to a crystal that really has none."], "caution": "The crystal's structure or ground state is in some doubt; see the notes after the results.", "values": {"filled_shells": {"Tl 6s": {"electrons_per_atom": 1.9, "centre_eV": -3.89, "lower_mark_eV": -5.8, "upper_mark_eV": -2.1}, "Tl 6p": {"electrons_per_atom": 0.4, "centre_eV": -4.25, "lower_mark_eV": -6.0, "upper_mark_eV": -2.5}, "V 3d": {"electrons_per_atom": 2.9, "centre_eV": -3.76, "lower_mark_eV": -7.1, "upper_mark_eV": 0.0}, "Te 5s": {"electrons_per_atom": 0.7, "centre_eV": -11.41, "lower_mark_eV": -12.7, "upper_mark_eV": -6.7}, "Te 5p": {"electrons_per_atom": 1.2, "centre_eV": -7.33, "lower_mark_eV": -9.4, "upper_mark_eV": -4.7}, "O 2p": {"electrons_per_atom": 4.9, "centre_eV": -4.04, "lower_mark_eV": -7.4, "upper_mark_eV": -2.2}}, "shares_within_0.3_eV_of_the_valence_band_top_percent": {"V 3d": 64, "O 2p": 25, "Te 5s": 5, "Tl 6p": 2, "Te 5p": 1, "the rest": 3}, "shares_within_0.3_eV_of_the_conduction_band_bottom_percent": {"V 3d": 65, "O 2p": 22, "Te 5s": 5, "Te 5p": 3, "Tl 6p": 1, "the rest": 5}, "shares_of_the_highest_filled_state_percent": {"V 3d": 68, "O 2p": 23, "Te 5s": 3, "Tl 6p": 2, "Te 5p": 1, "the rest": 2}, "shares_of_the_lowest_empty_state_percent": {"V 3d": 59, "O 2p": 19, "Te 5s": 9, "Te 5p": 5, "the rest": 7}}, "structure": {"cell": {"a": 7.181, "c": 17.149}, "sites": [["Tl", "6c", 0, 0, 0.3648], ["V", "3a", 0, 0, 0], ["Te", "9d", 0.5, 0, 0.5], ["O", "18h", 0.1288, 0.8712, 0.9396], ["O", "18h", 0.131, 0.869, 0.1933]], "relaxed_in": "r²SCAN", "starting_structure": "a guess, made by putting other elements into another crystal's structure, and relaxing or resizing it with learned potentials"}, "ground_state": {"method": "r²SCAN", "program": "our DFT code", "energy_above_hull_meV_per_atom": 2, "magnetic_order": "antiferromagnetic"}, "notes_on_the_results": {"notes": ["The remaining notes are on the crystal's structure and ground state.", "The ground state's band edges weren't searched for again with spin–orbit coupling, so its gap with that may be too wide.", "Without a U, the gap in r²SCAN of a compound with moments on an open d shell can be several times too narrow."]}, "run_times": {"this_property": ["Our DFT code, r²SCAN single point with density of states (36 atoms, 5×5×5 k-mesh, 9×9×9 k-mesh for the density of states, spin-polarised): 2.5 min on 16 vCPUs (Intel Xeon)."]}}